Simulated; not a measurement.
{"property": "segregation of a dopant, solute or vacancy to a planar fault", "host": "GaP", "host_structure": "zinc-blende", "fault": "antiphase boundary on (1 1 0)", "guest": "Sc on a site of Ga, neutral", "series": ["Guests on sites of Ga at the antiphase boundary on (1 1 0) in zinc-blende GaP"], "definition": "A segregation energy is that of the cell with the guest at a site, less that with it at the reference, 8.7 Å from the fault's middle. A negative one means that the fault binds the guest. The two elements change places across the boundary, so that as built like atoms bond, as many of each. As the clean fault relaxed, its two sides moved 0.4 Å sideways from the ideal structure's. The record is for this charge alone, which needn't be the stable one.", "method": "r²SCAN in VASP 6.6.1, with plane waves and PAW, in a fixed periodic cell of 216 sites, in which the faults lie 17 Å apart and the guest 10.9 Å from its images. The learned potential PET-MAD, which knows no charge, relaxed 20 starts, with the guest or its neighbours pushed off each site. r²SCAN relaxed every atom, from each ideal site, shaken and without symmetry. It took the PAW files P, Ga and Sc_sv, and our own optimiser moved the atoms. Any Bader charges are critic2's, on VASP's grid, and any moments are within the PAW spheres. The plane waves had a cutoff of 350 eV, with Gaussian smearing of 0.01 eV, and energies are taken to zero width. The k-mesh was 2×2×1, shifted off Γ. Each final structure was run with and without spin, unless it had closed shells and a gap of over 0.4 eV, and the lower state kept. HSE06 and PBEsol repeated the main sites as single points on r²SCAN's structures, at 350 and 350 eV. The structures were scaled by 1.001 for PBEsol, which brings the pure host to that functional's own volume. HSE06 began from r²SCAN's spin, at the one k-point (¼, ¼, ¼) and with a coarser grid for the orbitals, and its energies add r²SCAN's change from those to its own mesh and grid. There is no spin–orbit coupling, and no vibration or temperature. Neighbours are listed out to 2.89 Å, or to 1.22 times the nearest one's distance if that is more. The clean fault's and the perfect crystal's values are from smaller cells, with their own meshes and cutoffs.", "known_errors": "No segregation energy has been checked against a measurement. Wider or longer cells moved ten guests' energies by 0.003 eV (3%) on average, and at most by 0.019. A search with about three times the starts, and harder shakes, changed one of 32 cases drawn at random by over 0.01 eV: an interstitial H, by 0.08. None of those guests had a lone pair. Any checks and tests that are quoted were made in another program, our DFT code, on like cells. On 33 cases in semiconductors, the two programs' segregation energies differed on average by 0.005 eV (2%) in r²SCAN and 0.004 (2%) in HSE06, and at most by 0.04 of 1.5 eV.", "doubts": ["Some of these results are doubtful; see the notes after them."], "segregation_energy_on_the_site_nearest_the_fault's_middle_eV": {"r2SCAN": 0.789, "HSE06": 0.793, "PBEsol": 0.719}, "agreement": "The methods agree on the sign. They span 0.074, or 10% of their mean size.", "lowest_site_near_the_fault": {"height_ang": -2.88, "segregation_energy_eV": {"r2SCAN": -0.173, "HSE06": -0.165, "PBEsol": -0.166}}, "sites": [{"height_ang": -0.92, "segregation_energy_eV": {"r2SCAN": 0.789, "HSE06": 0.793, "PBEsol": 0.719}, "r2SCAN": {"without_the_guest": {"neighbours_ang": "1 P at 2.362, 2 P at 2.398, 1 Ga at 2.407"}, "neighbours_ang": "1 P at 2.495, 2 P at 2.522, 1 Ga at 2.656", "move_off_the_site_ang": 0.25, "bader_charge_e": 1.6, "gap_on_a_mesh_that_misses_the_band_edges_eV": 1.53}}, {"height_ang": -2.88, "segregation_energy_eV": {"r2SCAN": -0.173, "HSE06": -0.165, "PBEsol": -0.166}, "r2SCAN": {"without_the_guest": {"neighbours_ang": "2 P at 2.364, 1 P at 2.380, 1 P at 2.406"}, "neighbours_ang": "2 P at 2.514, 1 P at 2.530, 1 P at 2.552", "move_off_the_site_ang": 0.06, "bader_charge_e": 1.7, "gap_on_a_mesh_that_misses_the_band_edges_eV": 1.54}}, {"height_ang": -4.86, "segregation_energy_eV": {"r2SCAN": -0.002}, "r2SCAN": {"without_the_guest": {"neighbours_ang": "1 P at 2.353, 1 P at 2.359, 2 P at 2.367"}, "neighbours_ang": "1 P at 2.504, 2 P at 2.511, 1 P at 2.517", "move_off_the_site_ang": 0.02, "bader_charge_e": 1.7, "gap_on_a_mesh_that_misses_the_band_edges_eV": 1.61}}, {"height_ang": -6.76, "segregation_energy_eV": {"r2SCAN": -0.071}, "r2SCAN": {"without_the_guest": {"neighbours_ang": "2 P at 2.367, 2 P at 2.375"}, "neighbours_ang": "2 P at 2.516, 2 P at 2.526", "move_off_the_site_ang": 0.04, "bader_charge_e": 1.7, "gap_on_a_mesh_that_misses_the_band_edges_eV": 1.63}}, {"height_ang": 8.7, "role": "the reference", "stands_at_eV": 0.0, "r2SCAN": {"without_the_guest": {"neighbours_ang": "2 P at 2.361, 2 P at 2.368"}, "neighbours_ang": "4 P at 2.513", "move_off_the_site_ang": 0.0, "bader_charge_e": 1.7, "gap_on_a_mesh_that_misses_the_band_edges_eV": 1.65}}], "relaxation_volume_at_the_reference_from_the_cell's_pressure_r2SCAN_ang3": 11.4, "clean_fault_r2SCAN": {"energy_mJ_per_m2": 569, "expansion_along_the_normal_ang": 0.016, "volume_for_each_site_ang3": 20.44}, "perfect_crystal_r2SCAN": {"space_group": "F-43m (216)", "unstrained_cell_to_which_the_indices_refer": {"a_ang": 5.466, "b_ang": 5.466, "c_ang": 5.466, "alpha": 90.0, "beta": 90.0, "gamma": 90.0}, "bulk_modulus_at_fixed_shape_and_sites_GPa": 91, "unstrained_gap_on_its_own_denser_mesh_eV": 1.9}, "structures_r2SCAN": {"about": "The atoms are those nearest the guest, in Å from it, with z along the fault's normal.", "cell_ang": [[0.0, 10.933, 0.0], [-11.596, 0.0, 0.0], [0.0, 0.0, 34.819]], "at_a_height_of_-0.92_ang": ["Sc 0.000 0.000 0.000", "P 0.001 -1.543 -1.961", "P -2.110 1.375 0.141", "P 2.112 1.374 0.139", "Ga 0.003 -1.776 1.974", "P -1.955 2.364 2.095", "P 1.962 2.363 2.094", "Ga -0.002 -0.068 -3.797", "Ga 1.968 2.744 -1.822", "Ga -1.968 2.745 -1.821", "Ga -1.963 -2.827 -1.800", "Ga 1.965 -2.827 -1.801", "Ga -3.898 -0.195 0.185", "Ga 3.901 -0.195 0.184", "P 0.005 -0.513 4.009", "P -1.939 -3.181 2.074", "Ga 0.004 3.751 2.028", "P 1.947 -3.180 2.073"], "at_the_reference": ["Sc 0.000 0.000 0.000", "P 0.002 1.458 2.045", "P 0.000 1.459 -2.046", "P -2.041 -1.467 0.000", "P 2.042 -1.466 0.000", "Ga -3.883 -0.004 0.000", "Ga 3.885 -0.004 0.000", "Ga 0.001 0.002 -3.893", "Ga 0.003 0.002 3.893", "Ga -1.951 2.769 1.973", "Ga 1.953 2.769 -1.973", "Ga -1.956 -2.772 1.967", "Ga -1.952 2.770 -1.973", "Ga 1.957 -2.772 -1.967", "Ga 1.955 2.769 1.973", "Ga -1.957 -2.772 -1.968", "Ga 1.959 -2.772 1.967"]}, "notes_on_the_results": {"doubts": ["The two farthest sites differ by 0.071 eV, or 9% of the largest energy near the fault, so the reference is that uncertain."]}, "run_times": ["r²SCAN relaxation of the perfect crystal, in VASP (2 atoms): 101 s on 16 vCPUs (AMD EPYC).", "a search of a boundary's structures on the learned potential PET-MAD (36 atoms): 53 s on 16 vCPUs (AMD EPYC).", "r²SCAN relaxation of a fault, with single points of it and of the perfect crystal, in VASP (36 atoms): 2,203 s on 32 vCPUs (AMD EPYC).", "a search of a guest's sites and forms on the learned potential PET-MAD (216 atoms): 119 s on 16 vCPUs (AMD EPYC).", "r²SCAN runs of the wide cell without a guest, in VASP, 2 runs (216 atoms): 547 to 2,933 s each on 32 vCPUs (AMD EPYC).", "r²SCAN relaxation and single point of a guest at one site, in VASP, 5 runs (216 atoms): 1,855 to 2,782 s each on 32 vCPUs (AMD EPYC).", "HSE06 single points on r²SCAN's structures, in VASP, 3 runs (216 atoms): 1,950 to 3,369 s each on 32 vCPUs (AMD EPYC).", "PBEsol search for the perfect crystal's volume, in VASP (2 atoms): 11 s on 16 vCPUs (AMD EPYC).", "PBEsol single points on r²SCAN's structures, in VASP, 3 runs (216 atoms): 255 to 505 s each on 32 vCPUs (AMD EPYC)."]}